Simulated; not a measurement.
{"material": "Cm ScAl₃N₄(010) [wurtzite (11-20)] on R-3 CaPdF₆(01-12)", "family": "junctions of semiconductors and insulators", "design": {"substrate": "CaPdF6", "film": "ScAl3N4", "fit": 1}, "method": "One abrupt interface between two stoichiometric slabs in vacuum, at 0 K, with the film strained to the substrate. Indices are on the axes of each space group's standard setting. Each crystal was relaxed beforehand in r²SCAN+rVV10 in VASP. The learned potential PET-MAD ranked its faces and endings, and with D3 chose the arrangement, and but for magnetic metals and some other magnets set the film's thinning and inner displacements and each slab's far face, which DFT holds as they are. r²SCAN+rVV10 in our DFT code (PAW, 480 eV, dipole correction) relaxed up to 6 Å on each side of the interface, and the same atoms of each slab alone, for up to three pairs of endings. The values are those of the pair with the highest work of separation less the cost of its two cuts, which is the potential's less what the bare slabs gain in DFT. Band edges are those of the unstrained bulk crystals in HSE06, plus any spin–orbit shift from r²SCAN in VASP, lined up by the atoms' potentials in each slab's middle, and followed to the interface along any field there.", "check_against_measurements": {"summary": "The valence offsets were compared with published measurements on 103 pairs, whatever face was measured, and the conduction offsets on 40, many of them derived from measured gaps. They were 0.91 and 0.93 eV off (root mean square). Half of the valence offsets were within 0.38 eV, but 19 missed by over 1 eV, and the worst by 3.9 eV. Sorted afterwards, those with a face that is said to be made neutral by a partly filled plane, or with a warning of a field, did no better than predicting no change, and those with a gap of over 6 eV were about 1.2 eV off. The work and the dipole are unchecked. About a fifth of the library was added after this comparison: most of its magnets, ordered alloys and semimetals, every crystal of over 24 atoms, and those with Pr, Nd or a noble gas.", "properties": {"valence offset": {"bar": "missed, with a mean error in a change of 0.92 eV, against a bar of 0.35 and 1.76 for predicting no change", "least_change_taken_as_resolved": "0.95 eV"}, "conduction offset": {"bar": "missed, with a mean error in a change of 0.70 eV, against a bar of 0.35 and 1.42 for predicting no change", "least_change_taken_as_resolved": "0.95 eV"}}}, "known_limit": "Our DFT code often warns that a k-mesh, which is shifted off Γ, lacks the crystal's symmetry. For 107 bulk crystals with that warning, the HSE06 gaps were within 0.1 eV of VASP's. Its effect on the slabs is untested.", "warnings": ["ScAl₃N₄ is a small ordered cell, which stands for a crystal whose mixed atoms are usually disordered. Its gap and band edges may differ from a random one's by a few tenths of an eV.", "Nothing tests how far the two crystals would react in time, or whether this interface could be grown. Other faces, endings or oxygen contents can give very different values."], "caution": "Some of these results are doubtful; see the notes after them.", "substrate": {"formula": "CaPdF6", "space_group": "R-3", "lattice_lengths_A": [5.058, 5.058, 14.7], "face": "(01-12)", "cells_in_the_ending": 1, "outer_planes_before_relaxing": "F, F₂ at 1.0 Å, CaPd at 1.7 Å, F₂ at 2.3 Å", "on_the_relaxed_bare_face": "each element's outermost atom lies at a depth of 0.0 Å for F, 1.3 Å for Pd and 1.4 Å for Ca", "hse06_gap_eV": 4.43, "r2scan_rvv10_gap_without_spin_orbit_coupling_eV": 2.65, "spin_orbit_coupling_included": true, "bare_ionisation_energy_eV": 10.05, "bare_electron_affinity_eV": 5.61}, "film": {"formula": "ScAl3N4", "space_group": "Cm", "lattice_lengths_A": [11.554, 3.202, 5.592], "face": "(010)", "cells_in_the_ending": 1, "outer_planes_before_relaxing": "ScAl₃N₄, ScAl₃N₄ at 1.6 Å", "on_the_relaxed_bare_face": "each element's outermost atom lies at a depth of 0.0 Å for Sc, 0.1 Å for N and 0.5 Å for Al", "note": "The lattice lengths are the unstrained crystal's, and the bare levels the strained film's.", "hse06_gap_eV": 5.04, "r2scan_rvv10_gap_without_spin_orbit_coupling_eV": 4.23, "spin_orbit_coupling_included": false, "bare_ionisation_energy_eV": 6.06, "bare_electron_affinity_eV": 1.02}, "fit": "1 cell of ScAl₃N₄(010) on 2 of CaPdF₆(01-12), with [001] along [01-1-1], in 57.7 Å² and 176 atoms; the film is strained by +2.0% and +0.1% in the plane and −0.6% along its normal", "values": {"valence_offset_eV": 2.21, "conduction_offset_eV": 2.82, "work_of_separation_J_per_m2": 3.58, "shortest_distance_across_A": 1.73, "interface_dipole_eV": -1.78, "alignment": "staggered (type II), with the lower conduction edge in CaPdF₆ and the higher valence edge in ScAl₃N₄"}, "standard_errors": {}, "definitions": {"valence_offset_eV": "The film's valence edge less the substrate's.", "conduction_offset_eV": "The film's conduction edge less the substrate's.", "work_of_separation_J_per_m2": "The energy to part the interface into two relaxed slabs, with the film still strained.", "shortest_distance_across_A": "The shortest distance between an atom of the substrate and one of the film.", "interface_dipole_eV": "How far joining raises the film's levels against the substrate's, from where a common vacuum level puts them."}, "search": ["the learned potential PET-MAD, with D3's dispersion, relaxed 32 placings, and has a work of separation of 2.73 J/m² for this one", "CaPdF₆ ends, before relaxing and in one cell of its face, in F, F₂ at 1.0 Å, CaPd at 1.7 Å, F₂ at 2.3 Å", "ScAl₃N₄ ends, before relaxing and in one cell of its face, in ScAl₃N₄, ScAl₃N₄ at 1.6 Å", "ScAl₃N₄'s indices are on its ordered cell's axes, and its (010) is the (11-20) face of its parent wurtzite"], "other_endings": [], "bonding": "shortest distance across 1.73 Å (Al–F, the film's atom first); contacts within 1.17 times their covalent radii and 0.7 Å of both atoms' shortest: Al–F 12.1 per nm² at 1.73–1.82 Å, N–Pd 3.5 per nm² at 1.90–2.12 Å, Sc–F 10.4 per nm² at 2.07–2.24 Å", "structure": {"cell_A": [[0.0, 5.704, 0.0], [-10.116, 0.0, 0.0], [0.0, 0.0, 50.4]], "symbols": "F F F Ca Pd F F F F F F Ca Pd F F F F F F Ca Pd F F F F F F Ca Pd F F F F F F Ca Pd F F F F F F Ca Pd F F F F F F Ca Pd F F F F F F Ca Pd F F F F F F Ca Pd F F F F F F Ca Pd F F F Sc Al Al Al N N N N Sc Al Al Al N N N N Sc Al Al Al N N N N Sc Al Al Al N N N N Sc Al Al Al N N N N Sc Al Al Al N N N N Sc Al Al Al N N N N Sc Al Al Al N N N N Sc Al Al Al N N N N Sc Al Al Al N N N N Sc Al Al Al N N N N Sc Al Al Al N N N N", "substrate_atoms": 80, "positions_from_the_learned_potential_A": [[-1.62, 5.68, 7.01], [-4.02, 0.58, 8.03], [-3.2, 3.66, 8.0], [-4.96, 2.44, 8.77], [-2.48, 5.33, 8.64], [-1.78, 1.29, 9.29], [-0.94, 4.36, 9.26], [-3.33, 4.96, 10.36], [-4.17, 2.14, 10.8], [-1.53, 2.76, 11.8], [-0.69, 0.16, 11.85], [-2.53, 4.68, 12.47], [-5.06, 1.83, 12.47], [-4.37, 3.51, 13.08], [-3.51, 0.91, 13.13], [-0.86, 1.52, 14.15], [-1.67, 4.38, 14.55], [-4.07, 4.99, 15.57], [-3.22, 2.39, 15.62], [-5.06, 1.22, 16.23], [-2.53, 4.07, 16.23], [-1.84, 0.04, 16.84], [-0.99, 3.15, 16.89], [-3.38, 3.76, 17.92], [-4.2, 0.92, 18.31], [-1.54, 1.53, 19.33], [-0.69, 4.64, 19.38], [-2.55, 3.44, 19.97], [-5.06, 0.64, 19.98], [-4.49, 2.39, 20.49], [-3.53, 5.42, 20.78], [-0.64, 0.33, 21.74], [-1.96, 4.59, 23.02], [-3.82, 3.2, 24.06], [-2.57, 2.11, 22.09], [-4.03, 0.11, 23.16], [-1.92, 2.86, 23.84], [-0.19, 5.61, 24.67], [-0.05, 2.47, 23.55], [-2.25, 1.04, 24.56], [-6.68, 5.68, 7.01], [-9.08, 0.58, 8.03], [-8.26, 3.66, 8.0], [-10.02, 2.44, 8.77], [-7.54, 5.33, 8.64], [-6.84, 1.29, 9.29], [-6.0, 4.36, 9.26], [-8.38, 4.96, 10.36], [-9.23, 2.14, 10.8], [-6.59, 2.76, 11.8], [-5.75, 0.16, 11.85], [-7.59, 4.68, 12.47], [0.0, 1.83, 12.47], [-9.43, 3.51, 13.08], [-8.57, 0.91, 13.13], [-5.91, 1.52, 14.15], [-6.73, 4.38, 14.55], [-9.13, 4.99, 15.57], [-8.28, 2.39, 15.62], [0.0, 1.22, 16.23], [-7.59, 4.07, 16.23], [-6.9, 0.04, 16.84], [-6.04, 3.15, 16.89], [-8.44, 3.76, 17.92], [-9.26, 0.92, 18.31], [-6.6, 1.53, 19.33], [-5.75, 4.64, 19.38], [-7.56, 3.44, 19.97], [-10.11, 0.61, 19.97], [-9.47, 2.29, 20.65], [-8.5, 5.44, 20.68], [-5.84, 0.52, 21.73], [-5.43, 4.13, 22.75], [-8.51, 4.4, 23.6], [-7.38, 2.5, 22.1], [-8.7, 0.74, 22.85], [-6.55, 3.02, 23.9], [-6.47, 0.21, 24.39], [-4.57, 1.46, 25.29], [-8.07, 1.96, 24.7], [-4.22, 0.74, 43.39], [-1.94, 2.51, 42.81], [-9.49, 1.03, 42.93], [-6.9, 2.43, 42.9], [-3.71, 2.66, 43.09], [-1.18, 0.87, 43.02], [-8.65, 2.57, 43.3], [-6.16, 0.8, 43.02], [-9.29, 3.68, 41.73], [-6.84, 5.56, 41.59], [-4.34, 3.64, 41.63], [-1.79, 5.51, 41.59], [-8.76, 5.69, 41.59], [-6.31, 3.66, 41.58], [-3.66, 5.4, 41.71], [-1.26, 3.66, 41.54], [-4.27, 0.79, 40.07], [-1.85, 2.73, 39.95], [-9.39, 0.85, 39.99], [-6.84, 2.67, 39.97], [-3.77, 2.81, 39.99], [-1.26, 0.83, 39.99], [-8.73, 2.6, 40.06], [-6.36, 0.8, 39.97], [-9.35, 3.66, 38.42], [-6.92, 5.59, 38.42], [-4.34, 3.7, 38.42], [-1.79, 5.54, 38.42], [-8.84, 5.68, 38.42], [-6.32, 3.7, 38.42], [-3.66, 5.44, 38.42], [-1.32, 3.66, 38.42], [-4.29, 0.81, 36.83], [-1.87, 2.74, 36.83], [-9.4, 0.85, 36.83], [-6.84, 2.69, 36.83], [-3.78, 2.82, 36.83], [-1.26, 0.85, 36.83], [-8.71, 2.59, 36.83], [-6.38, 0.81, 36.83], [-9.35, 3.66, 35.24], [-6.92, 5.59, 35.24], [-4.34, 3.7, 35.24], [-1.79, 5.54, 35.24], [-8.84, 5.68, 35.24], [-6.32, 3.7, 35.24], [-3.66, 5.44, 35.24], [-1.32, 3.66, 35.24], [-4.29, 0.81, 33.65], [-1.87, 2.74, 33.65], [-9.4, 0.85, 33.65], [-6.84, 2.69, 33.65], [-3.78, 2.82, 33.65], [-1.26, 0.85, 33.65], [-8.71, 2.59, 33.65], [-6.38, 0.81, 33.65], [-9.35, 3.66, 32.06], [-6.92, 5.59, 32.05], [-4.34, 3.7, 32.06], [-1.79, 5.54, 32.06], [-8.84, 5.68, 32.06], [-6.32, 3.7, 32.05], [-3.66, 5.44, 32.06], [-1.32, 3.66, 32.05], [-4.26, 0.79, 30.42], [-1.83, 2.72, 30.46], [-9.43, 0.88, 30.51], [-6.87, 2.67, 30.46], [-3.75, 2.8, 30.52], [-1.28, 0.82, 30.46], [-8.75, 2.62, 30.42], [-6.34, 0.81, 30.51], [-9.24, 3.68, 28.65], [-6.9, 5.55, 28.94], [-4.36, 3.6, 28.92], [-1.78, 5.45, 28.89], [-8.79, 5.67, 29.06], [-6.34, 3.63, 28.87], [-3.65, 5.33, 28.87], [-1.24, 3.6, 28.86], [-4.23, 0.6, 27.15], [-1.83, 2.58, 27.37], [-9.38, 0.71, 27.42], [-6.87, 2.54, 27.26], [-3.7, 2.58, 27.49], [-1.21, 0.74, 27.33], [-8.75, 2.41, 27.13], [-6.29, 0.73, 27.39], [-9.31, 3.56, 25.27], [-6.91, 5.34, 25.96], [-4.3, 3.27, 25.84], [-1.6, 5.5, 25.72], [-8.65, 5.03, 26.47], [-6.12, 3.62, 25.84], [-3.34, 4.87, 25.87], [-1.4, 3.52, 25.73]], "relaxed_positions_A": [[-1.62, 5.68, 7.01], [-4.02, 0.58, 8.03], [-3.2, 3.66, 8.0], [-4.96, 2.44, 8.77], [-2.48, 5.33, 8.64], [-1.78, 1.29, 9.29], [-0.94, 4.36, 9.26], [-3.33, 4.96, 10.36], [-4.17, 2.14, 10.8], [-1.53, 2.76, 11.8], [-0.69, 0.16, 11.85], [-2.53, 4.68, 12.47], [-5.06, 1.83, 12.47], [-4.37, 3.51, 13.08], [-3.51, 0.91, 13.13], [-0.86, 1.52, 14.15], [-1.67, 4.38, 14.55], [-4.07, 4.99, 15.57], [-3.22, 2.39, 15.62], [-5.06, 1.22, 16.23], [-2.53, 4.07, 16.23], [-1.84, 0.04, 16.84], [-0.99, 3.15, 16.89], [-3.38, 3.76, 17.92], [-4.2, 0.92, 18.31], [-1.54, 1.53, 19.33], [-0.69, 4.64, 19.38], [-2.48, 3.46, 19.98], [-5.06, 0.62, 20.0], [-4.3, 2.26, 20.7], [-3.48, 5.4, 20.81], [-0.7, 0.24, 21.73], [-1.88, 6.08, 23.84], [-3.82, 2.84, 24.21], [-2.16, 2.76, 22.07], [-3.74, 1.02, 22.75], [-1.57, 3.43, 24.03], [-0.02, 5.17, 25.1], [-0.13, 1.81, 24.98], [-2.9, 1.31, 25.7], [-6.68, 5.68, 7.01], [-9.08, 0.58, 8.03], [-8.26, 3.66, 8.0], [-10.02, 2.44, 8.77], [-7.54, 5.33, 8.64], [-6.84, 1.29, 9.29], [-6.0, 4.36, 9.26], [-8.38, 4.96, 10.36], [-9.23, 2.14, 10.8], [-6.59, 2.76, 11.8], [-5.75, 0.16, 11.85], [-7.59, 4.68, 12.47], [0.0, 1.83, 12.47], [-9.43, 3.51, 13.08], [-8.57, 0.91, 13.13], [-5.91, 1.52, 14.15], [-6.73, 4.38, 14.55], [-9.13, 4.99, 15.57], [-8.28, 2.39, 15.62], [0.0, 1.22, 16.23], [-7.59, 4.07, 16.23], [-6.9, 0.04, 16.84], [-6.04, 3.15, 16.89], [-8.44, 3.76, 17.92], [-9.26, 0.92, 18.31], [-6.6, 1.53, 19.33], [-5.75, 4.64, 19.38], [-7.54, 3.45, 20.02], [-10.07, 0.6, 20.02], [-9.23, 2.17, 20.89], [-8.46, 5.36, 20.82], [-5.88, 0.51, 21.72], [-4.81, 5.02, 23.73], [-9.3, 3.91, 23.33], [-6.57, 3.45, 21.99], [-8.85, 0.43, 22.96], [-6.23, 3.62, 23.95], [-7.5, -0.02, 24.71], [-5.21, 1.16, 25.44], [-7.67, 2.25, 24.2], [-4.19, 0.69, 43.59], [-1.91, 2.47, 43.01], [-9.45, 0.98, 43.13], [-6.86, 2.38, 43.1], [-3.67, 2.62, 43.29], [-1.14, 0.83, 43.22], [-8.61, 2.52, 43.5], [-6.12, 0.76, 43.22], [-9.25, 3.64, 41.93], [-6.81, 5.51, 41.79], [-4.3, 3.59, 41.83], [-1.75, 5.46, 41.79], [-8.72, 5.64, 41.79], [-6.27, 3.62, 41.78], [-3.62, 5.35, 41.91], [-1.23, 3.62, 41.74], [-4.24, 0.75, 40.27], [-1.82, 2.68, 40.15], [-9.36, 0.8, 40.19], [-6.81, 2.63, 40.17], [-3.73, 2.77, 40.19], [-1.22, 0.79, 40.19], [-8.69, 2.56, 40.26], [-6.32, 0.76, 40.17], [-9.31, 3.62, 38.62], [-6.89, 5.55, 38.62], [-4.31, 3.66, 38.62], [-1.75, 5.5, 38.62], [-8.8, 5.63, 38.62], [-6.28, 3.66, 38.62], [-3.62, 5.4, 38.62], [-1.28, 3.62, 38.62], [-4.25, 0.77, 37.03], [-1.83, 2.7, 37.03], [-9.36, 0.81, 37.03], [-6.81, 2.65, 37.03], [-3.74, 2.78, 37.03], [-1.22, 0.8, 37.03], [-8.68, 2.54, 37.03], [-6.34, 0.77, 37.03], [-9.31, 3.62, 35.44], [-6.89, 5.55, 35.44], [-4.31, 3.66, 35.44], [-1.75, 5.5, 35.44], [-8.8, 5.63, 35.44], [-6.28, 3.66, 35.44], [-3.62, 5.4, 35.44], [-1.28, 3.62, 35.44], [-4.25, 0.77, 33.85], [-1.83, 2.7, 33.85], [-9.36, 0.81, 33.85], [-6.81, 2.65, 33.85], [-3.74, 2.78, 33.85], [-1.22, 0.8, 33.85], [-8.68, 2.54, 33.85], [-6.34, 0.77, 33.85], [-9.31, 3.62, 32.26], [-6.89, 5.55, 32.26], [-4.31, 3.66, 32.26], [-1.75, 5.5, 32.26], [-8.8, 5.63, 32.26], [-6.28, 3.66, 32.26], [-3.62, 5.4, 32.26], [-1.28, 3.62, 32.26], [-4.18, 0.72, 30.58], [-1.79, 2.69, 30.68], [-9.4, 0.83, 30.73], [-6.83, 2.61, 30.7], [-3.7, 2.75, 30.7], [-1.26, 0.78, 30.64], [-8.72, 2.56, 30.6], [-6.27, 0.76, 30.73], [-9.16, 3.58, 28.81], [-6.87, 5.5, 29.22], [-4.35, 3.53, 29.11], [-1.69, 5.41, 29.04], [-8.77, 5.58, 29.31], [-6.3, 3.59, 29.11], [-3.58, 5.24, 28.98], [-1.18, 3.56, 29.04], [-4.17, 0.37, 27.26], [-1.91, 2.46, 27.74], [-9.27, 0.61, 27.66], [-6.71, 2.53, 27.52], [-3.78, 2.46, 27.64], [-1.07, 0.78, 27.5], [-8.53, 2.26, 27.2], [-6.19, 0.69, 27.71], [-8.89, 3.42, 25.39], [-6.87, 5.35, 26.31], [-4.43, 2.72, 25.84], [-1.31, 6.25, 25.54], [-8.55, 4.8, 26.86], [-5.94, 3.73, 26.05], [-2.48, 4.61, 26.12], [-1.86, 3.62, 25.9]], "largest_force_eV_per_A": 0.03}, "notes_on_the_results": {"warnings": ["Alone, the slab of CaPdF₆ carries a field, by which its bare levels were moved 0.13 eV.", "The joined cell has next to no gap in r²SCAN, so the offsets depend on how the states there are filled.", "The joined cell has rearranged, moving an atom of F in CaPdF₆ by 3.4 Å and an atom of N in ScAl₃N₄ by 1.4 Å, and another search could end elsewhere.", "The crystals have begun to react or mix, and the values include that. These atoms have lost at least half of their shortest bonds to their own crystal, and are bonded to the other: 5 F of CaPdF₆ (from Pd to Al), 2 Pd of CaPdF₆ (from F to N), 1 F of CaPdF₆ (from Pd to Sc) and 1 N of ScAl₃N₄ (from Sc to Pd).", "Alone, the slab of CaPdF₆ has rearranged, moving an atom of F by 1.4 Å. Its bare levels are that slab's, and the work is measured against it."]}, "run_times": ["structure search with the learned potential PET-MAD and D3 (176 atoms): 545 s on 16 vCPUs (AMD EPYC).", "r²SCAN+rVV10 potentials and edges of a bulk crystal in our DFT code, 2 runs (8 atoms): 4 to 11 s each on 16 vCPUs (AMD EPYC, Intel Xeon).", "HSE06 band edges of a bulk crystal in our DFT code, 2 runs (8 atoms): 8 to 24 s each on 16 vCPUs (AMD EPYC).", "r²SCAN+rVV10 relaxation of a slab in our DFT code, 4 runs (80 to 176 atoms): 65 to 1,610 s each on 16 vCPUs (AMD EPYC, Intel Xeon).", "r²SCAN+rVV10 single point of a slab in our DFT code, 3 runs (80 to 176 atoms): 30 to 140 s each on 16 vCPUs (AMD EPYC)."]}